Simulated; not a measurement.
{"formula": "Sr6RhZn2", "space_group": "P2_1/c", "property": "magnetic ground state among collinear orders", "method": {"name": "r²SCAN", "program": "dft", "known_error": "On metals with no moment on V to Ni or in an f shell in our tests, it told rightly whether a magnet has a net moment or is an antiferromagnet in 4 of 7, gave moments to 7 of 18 that have no magnetic order, and made weak magnets' moments several times too large. Its competing phases and elements may have used any of our builds. Put on one zero, their energies agreed within 0.13 meV per atom in nine of ten, but about one magnetic run in fifty ended in another state."}, "notes": ["The moments are spins alone, and a site's is that within a sphere whose radius is about 0.4 of its atom's shortest bond."], "caution": "Some of these results are doubtful; see the notes after them.", "values": {"magnetic_order": "ferromagnetic", "kind_of_order_is_decided_in_this_method": true, "net_moment_μB_per_formula_unit": 0.44, "magnetisation_T": 0.015, "site_moments_μB": {"Rh": 0.05, "Zn": 0.08}, "spin_polarisation_at_fermi_level_percent": -8, "list_of_orders": [{"order": "parallel spins", "energy_meV_per_magnetic_atom": 0}, {"order": "no moments", "energy_meV_per_magnetic_atom": 9.9}]}, "structure": {"cell": {"a": 7.401, "b": 8.502, "c": 13.468, "beta": 123.94}, "sites": [["Sr", "4e", 0.1094, 0.0335, 0.2434], ["Sr", "4e", 0.218, 0.6924, 0.0612], ["Sr", "4e", 0.392, 0.166, 0.0638], ["Rh", "2a", 0, 0, 0], ["Zn", "4e", 0.2953, 0.1153, 0.741]], "relaxed_in": "r²SCAN", "starting_structure": "a guess, made by putting other elements into a known structure and scaling its cell"}, "ground_state": {"method": "r²SCAN", "program": "dft", "energy_above_hull_meV_per_atom": 71}, "notes_on_the_results": {"notes": ["By their coarse meshes of k-points, the list's energies can be several meV off.", "The polarisation is averaged over about 0.1 eV, and is negative since it favours the minority spin.", "DFT often gives a metal weak moments that the real one lacks, so this one's may not be real.", "This is the lowest state found from seven collinear starts. The list's distances and energies, per Rh or Zn atom, are from rougher runs with fewer k-points, on the structure relaxed from parallel spins. With the two compared states relaxed and with the full k-points, the best other state lies 9.9 meV per Rh or Zn atom higher."]}}